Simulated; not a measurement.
{"series": "Adsorption of OHx on θ-TaN(0001), with a full layer of NH in the places of the next N", "what_changes": "the number of H", "about": "These values are gathered from the members' own records, and the series may have further members that aren't given here. A pair of members is compared in the methods that have both. The methods disagree on it if two put it in opposite orders, each by more than any stated margin, and it's otherwise too close to tell if one is within that margin. Signs are counted likewise. A percentage is null where the mean size is within the margin. Agreement between methods doesn't show that they're right.", "quantities": [{"quantity": "adsorption energy, in eV", "methods_and_checks": ["Plane-wave PAW DFT, with one adsorbate in a periodic slab's cell. A learned potential proposed the poses, r²SCAN+rVV10 relaxed the best, and the other functionals took its lowest structure, which they relaxed again on metals and left as it was elsewhere, so another form may be lower in them. Each value is for the lowest structure found in which the adsorbate stays whole, counted from the clean slab and the free adsorbate, and is negative for binding. A member that reacted in every start, or in effect in its lowest structure, is missing. Reactions weren't searched for and no barrier was calculated, so a member with no remark on a lower product may be only metastable too. Members can also differ in their cell, as each one's coverage shows, and unlike surfaces in their slab's thickness and in how fully they're ended."], "members": [{"member": "O", "note": "1.1 per nm²; O bonded to the surface's Ta at 1.73 Å, with 3 Ta–N bonds of the slab opened; its class is unchecked against measurements; its own record has a doubt", "r²SCAN+rVV10": -5.41, "rev-vdW-DF2": -5.2, "vdW-DF2": -6.14, "RPBE": -5.21}, {"member": "OH", "note": "1.1 per nm²; O bonded to the surface's Ta at 1.96 Å, with 3 Ta–N bonds of the slab opened; the search also met a lower product of a reaction, at -2.51 eV in r²SCAN+rVV10; its class is unchecked against measurements; its own record has a doubt", "r²SCAN+rVV10": -2.09, "rev-vdW-DF2": -2.19, "vdW-DF2": -2.57, "RPBE": -1.91}, {"member": "H2O", "note": "1.1 per nm²; hydrogen-bonded; its class is unchecked against measurements", "r²SCAN+rVV10": -0.32, "rev-vdW-DF2": -0.24, "vdW-DF2": -0.23}], "agreement": {"margin": 0.05, "all methods": {"on_each_member's_sign": {"agree": 3, "disagree": 0}, "on_each_pair's_order": {"agree": 3, "disagree": 0}}, "rev-vdW-DF2 against r²SCAN+rVV10": {"on_each_member's_sign": {"agree": 3, "disagree": 0}, "on_each_pair's_order": {"agree": 3, "disagree": 0}, "mean_difference": 0.0633, "mean_absolute_difference_as_percent_of_the_mean_size": 5.0, "mean_absolute_difference_in_changes_between_members_as_percent_of_their_mean_size": 6.1}, "vdW-DF2 against r²SCAN+rVV10": {"on_each_member's_sign": {"agree": 3, "disagree": 0}, "on_each_pair's_order": {"agree": 3, "disagree": 0}, "mean_difference": -0.373, "mean_absolute_difference_as_percent_of_the_mean_size": 16.6, "mean_absolute_difference_in_changes_between_members_as_percent_of_their_mean_size": 16.1}, "RPBE against r²SCAN+rVV10": {"on_each_member's_sign": {"agree": 2, "disagree": 0}, "on_each_pair's_order": {"agree": 1, "disagree": 0}, "mean_difference": 0.19, "mean_absolute_difference_as_percent_of_the_mean_size": 5.1, "mean_absolute_difference_in_changes_between_members_as_percent_of_their_mean_size": 0.6}}}]}